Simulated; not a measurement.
{"formula": "Ba7In(BO3)6", "space_group": "R-3", "property": "phonon spectrum", "method": {"name": "harmonic phonons by finite displacements in r²SCAN", "program": "The DFT code for the forces and phonopy 4.13 for the interpolation, with our own scripts for the force constants and sums", "known_error": "In our tests on crystals that r²SCAN makes magnetic metals, the highest optical frequency at Γ, without any longitudinal shift, was typically 4% from the measured one and at worst 19% (12 crystals), but it gave a stable ferromagnet (hcp Co) a large imaginary mode in two programs."}, "notes": ["The force constants are from frozen waves at 4 distinct wavevectors, on a superlattice that is at least 16 Å across.", "The electrons are smeared by 0.15 eV, which weakens any anomaly that comes from the Fermi surface.", "The sums over the modes are given whether or not the crystal survives to each temperature, and leave out anharmonicity, thermal expansion, the electrons' part and the spins' part.", "The k-points can move a metal's low modes far: in our tests a denser mesh raised one by half in one metal, and made a large imaginary one real in another.", "The spectrum is that of this magnetic state, and weak moments that the real metal lacks could hide an instability.", "An instability that the Fermi surface causes between the calculated wavevectors could be missed, as could a weak one to a uniform strain.", "The Debye temperature is that of a Debye spectrum with the same mean frequency, and can lie far from the usual one, which rests on the sound waves.", "The dispersion's lines are in the reciprocal axes of the conventional cell, and run from Γ up to the wave that doubles the primitive cell. A point with * is interpolated, which is least sure for the lowest branches, and can make a real mode imaginary. Only the lowest and the highest modes are listed, and … stands for the rest.", "Wavevectors q are in the reciprocal axes of the conventional cell. After ≡ comes the shortest equivalent one.", "The remaining notes are on the crystal's structure and ground state.", "Without a U, r²SCAN can turn an insulating oxide or halide with moments into a metal.", "r²SCAN can give a metal moments that are too large, or that the real one lacks, and can choose the wrong order."], "caution": "Some of these results are doubtful; see the notes after them.", "values": {"has_imaginary_modes": false, "highest_frequency_cm-1": 1251, "optical_frequencies_at_gamma_cm-1": [61, 61, 62, 63, 72, 72, 78, 82, 82, 84, 92, 92, 94, 101, 101, 105, 114, 114, 114, 129, 129, 142, 150, 150, 152, 152, 158, 176, 176, 177, 178, 182, 185, 185, 197, 197, 202, 202, 217, 222, 227, 227, 235, 236, 236, 248, 248, 257, 257, 258, 265, 265, 292, 292, 303, 306, 315, 534, 537, 540, 540, 540, 540, 549, 554, 554, 557, 557, 561, 741, 741, 744, 753, 753, 759, 850, 850, 851, 875, 875, 924, 1161, 1161, 1169, 1190, 1190, 1222, 1238, 1240, 1240, 1241, 1243, 1243], "frequencies_at_zone_boundary_cm-1": {"q = (1/2, 0, 1/2)": [43, 49, 49, 55, 58, 59, 62, 68, 74, 78, 79, 80, 84, 85, 88, 95, 98, 99, 107, 109, 112, 115, 128, 129, 142, 149, 150, 152, 158, 159, 167, 171, 180, 182, 183, 185, 187, 197, 198, 202, 204, 218, 221, 225, 229, 236, 238, 239, 244, 251, 254, 256, 260, 260, 272, 282, 287, 290, 306, 317, 536, 536, 536, 538, 541, 541, 547, 551, 555, 556, 559, 563, 741, 742, 744, 753, 755, 756, 853, 861, 865, 875, 879, 900, 1160, 1162, 1173, 1183, 1187, 1228, 1234, 1234, 1238, 1243, 1246, 1250], "q = (0, 0, 3/2) ≡ (0, 1, 1/2)": [46, 46, 50, 50, 59, 66, 68, 68, 72, 72, 72, 75, 82, 82, 84, 84, 101, 104, 104, 109, 113, 118, 131, 131, 143, 143, 148, 150, 150, 160, 176, 176, 181, 181, 185, 186, 190, 197, 197, 203, 203, 213, 219, 228, 228, 230, 230, 244, 248, 248, 263, 263, 263, 279, 279, 280, 280, 284, 305, 308, 535, 535, 536, 536, 542, 544, 544, 544, 557, 557, 563, 565, 741, 741, 746, 753, 753, 756, 856, 856, 856, 883, 883, 899, 1162, 1162, 1173, 1181, 1181, 1233, 1233, 1234, 1241, 1248, 1248, 1248], "q = (0, 1/2, 1) ≡ (1/2, 1/2, 0)": [46, 47, 50, 56, 57, 59, 65, 68, 68, 74, 79, 81, 84, 87, 89, 89, 97, 103, 105, 106, 108, 118, 129, 132, 139, 146, 147, 154, 159, 165, 170, 172, 173, 179, 184, 189, 190, 197, 202, 203, 212, 217, 222, 223, 227, 230, 239, 239, 246, 247, 252, 253, 258, 268, 277, 280, 285, 292, 302, 317, 534, 535, 538, 541, 542, 542, 547, 549, 551, 556, 562, 564, 741, 742, 744, 753, 755, 756, 853, 855, 858, 873, 891, 903, 1159, 1162, 1170, 1179, 1188, 1231, 1233, 1236, 1238, 1248, 1249, 1249]}, "dispersion_cm-1": {"(ζ, 0, 0)": {"ζ = 0": [0, 0, 0, 61, 61, 62, 63, 72, 72, 78, 82, 82, 84, 92, 92, 94, 101, 101, 105, 114, 114, 114, 129, 129, "…", 1222, 1238, 1240, 1240, 1241, 1243, 1243], "ζ = 3/4*": [46, 48, 50, 56, 60, 63, 65, 67, 69, 70, 73, 78, 84, 84, 90, "…", 1234, 1241, 1248, 1248, 1250], "ζ = 3/2": [46, 47, 50, 56, 57, 59, 65, 68, 68, 74, 79, 81, 84, 87, 89, 89, "…", 1236, 1238, 1248, 1249, 1249]}, "(ζ, ζ, 0)": {"ζ = 0": [0, 0, 0, 61, 61, 62, 63, 72, 72, 78, 82, 82, 84, 92, 92, 94, 101, 101, 105, 114, 114, 114, 129, 129, "…", 1222, 1238, 1240, 1240, 1241, 1243, 1243], "ζ = 1/3*": [35, 41, 50, 55, 60, 63, 65, 68, 70, 73, 79, 81, 82, 86, 91, "…", 1236, 1238, 1246, 1247, 1249], "ζ = 1/2": [46, 47, 50, 56, 57, 59, 65, 68, 68, 74, 79, 81, 84, 87, 89, 89, "…", 1236, 1238, 1248, 1249, 1249]}, "(0, 0, ζ)": {"ζ = 0": [0, 0, 0, 61, 61, 62, 63, 72, 72, 78, 82, 82, 84, 92, 92, 94, 101, 101, 105, 114, 114, 114, 129, 129, "…", 1222, 1238, 1240, 1240, 1241, 1243, 1243], "ζ = 3/4*": [48, 48, 57, 58, 58, 60, 60, 61, 67, 78, 78, 83, 85, 85, 87, 95, 96, 96, 108, 110, 110, 115, "…", 1232, 1232, 1233, 1240, 1246, 1249, 1249], "ζ = 3/2": [46, 46, 50, 50, 59, 66, 68, 68, 72, 72, 72, 75, 82, 82, 84, 84, 101, 104, 104, 109, 113, 118, "…", 1233, 1233, 1234, 1241, 1248, 1248, 1248]}}, "density_of_states": {"bin_width_cm-1": 100, "percent_of_modes": [18, 22, 20, 2, 0, 12, 0, 6, 5, 1, 0, 5, 7]}, "mean_frequency_cm-1": 424, "mean_frequency_by_element_cm-1": {"Ba": 91, "In": 159, "B": 854, "O": 424}, "debye_temperature_of_the_mean_frequency_K": 813, "widest_gap_cm-1": 235, "branch_groups": [{"branches": 22, "range_cm-1": [0, 118], "kinetic_energy_percent": {"Ba": 83, "O": 10}}, {"branches": 2, "range_cm-1": [128, 132], "kinetic_energy_percent": {"In": 37, "Ba": 36, "O": 24}}, {"branches": 36, "range_cm-1": [139, 318], "kinetic_energy_percent": {"O": 83}}, {"branches": 12, "range_cm-1": [534, 565], "kinetic_energy_percent": {"O": 89, "B": 11}}, {"branches": 3, "range_cm-1": [741, 746], "kinetic_energy_percent": {"B": 81, "O": 19}}, {"branches": 3, "range_cm-1": [753, 759], "kinetic_energy_percent": {"B": 79, "O": 21}}, {"branches": 6, "range_cm-1": [850, 924], "kinetic_energy_percent": {"O": 99}}, {"branches": 2, "range_cm-1": [1159, 1162], "kinetic_energy_percent": {"B": 70, "O": 30}}, {"branches": 1, "range_cm-1": [1169, 1173], "kinetic_energy_percent": {"B": 71, "O": 29}}, {"branches": 2, "range_cm-1": [1179, 1190], "kinetic_energy_percent": {"B": 70, "O": 30}}, {"branches": 7, "range_cm-1": [1222, 1251], "kinetic_energy_percent": {"B": 72, "O": 28}}], "zero_point_energy_meV_per_atom": 78.8, "vibrational_free_energy_meV_per_atom": {"50 K": 78, "100 K": 76, "200 K": 63, "298 K": 42, "600 K": -54, "1000 K": -233}, "vibrational_entropy_J_per_K_mol_atoms": {"50 K": 2.7, "100 K": 7.9, "200 K": 16.6, "298 K": 23.1, "600 K": 37.1, "1000 K": 48.8}, "isochoric_heat_capacity_J_per_K_mol_atoms": {"50 K": 4.9, "100 K": 10.0, "200 K": 15.0, "298 K": 17.8, "600 K": 22.0, "1000 K": 23.7}, "isochoric_specific_heat_at_298_K_J_per_g_K": 0.398, "mean_on_site_force_constant_N_per_m": {"Ba": 84, "In": 225, "B": 560, "O": 262}, "rms_displacement_along_one_axis_at_298_K_Å": {"Ba": 0.103, "In": 0.081, "B": 0.092, "O": 0.113}, "rms_displacement_along_one_axis_at_0_K_Å": {"Ba": 0.04, "In": 0.035, "B": 0.056, "O": 0.064}, "rms_displacement_by_axis_at_298_K_Å": {"Ba": {"c": 0.096, "perpendicular to c": 0.106}, "In": {"c": 0.079, "perpendicular to c": 0.082}, "B": {"c": 0.088, "perpendicular to c": 0.094}, "O": {"c": 0.105, "perpendicular to c": 0.116}}}, "structure": {"cell": {"a": 13.118, "c": 9.694}, "sites": [["Ba", "3a", 0, 0, 0], ["Ba", "18f", 0.0413, 0.4678, 0.3038], ["In", "3b", 0, 0, 0.5], ["B", "18f", 0.0576, 0.1954, 0.2505], ["O", "18f", 0.0034, 0.2531, 0.1973], ["O", "18f", 0.0387, 0.1593, 0.3881], ["O", "18f", 0.043, 0.867, 0.1714]], "relaxed_in": "r²SCAN", "starting_structure": "a guess, made by putting other elements into another crystal's structure, and relaxing or resizing it with learned potentials"}, "ground_state": {"method": "r²SCAN", "program": "dft", "energy_above_hull_meV_per_atom": 9, "magnetic_order": "ferromagnetic", "kind_of_order_is_decided_in_this_method": false}, "notes_on_the_results": {"notes": ["The zone's boundary is listed only where a wave doubles the cell. The softest mode there has 70% of its kinetic energy on Ba, 16% on O and 12% on In.", "It's calculated as a metal, without LO–TO splitting, so if the real crystal has a gap, the top of each band of modes may be too low.", "The forces are those of its calculated ferromagnetic order at 0 K.", "The remaining notes are on the crystal's structure and ground state.", "The magnetic order is undecided, since a rougher run with opposed spins, which are slight within the atomic spheres, ended near or below parallel spins and wasn't followed up.", "The ground state's Fermi level lies less than 0.1 eV below a gap of about 4.5 eV, with 1 hole between them for every 32 atoms. A functional without exact exchange, or a high symmetry, can spread out a carrier that the real crystal traps."]}, "run_times": {"this_property": ["r²SCAN single point, 150 runs (spin-polarised): from 29 s (32 atoms, 128 k-points) to 3.8 min (64 atoms, 64 k-points) on 16 vCPUs (AMD EPYC), summing to 5.4 h.", "phonopy, phonon spectrum and thermal properties from given force constants (32 atoms): 3 s on 4 vCPUs (AMD EPYC).", "phonopy, phonon density of states from given force constants (32 atoms): 2 s on 4 vCPUs (AMD EPYC).", "phonopy, phonon dispersion from given force constants (32 atoms): 2 s on 4 vCPUs (AMD EPYC).", "Together these used 86 vCPU-hours."]}}